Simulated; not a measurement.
{"formula": "Zr4PdZn", "space_group": "P4/mmm", "property": "Bader charges", "method": {"name": "r²SCAN, with Bader's analysis of the density", "program": "our DFT code", "known_error": "In our tests on over 100 crystals, our DFT code's and VASP's mean charges of an element differed by 0.01 e in the median, and by about 0.3 e at most, in perchlorates, where our DFT code's match a calculation with all the electrons."}, "notes": ["A Bader charge is not an oxidation state: in a salt it's usually smaller, and in an alloy it also counts how the atoms share the space.", "Our own script averages the atoms' charges, and gives any maximum of the density on a bond between two like atoms of a non-metal or metalloid to those atoms.", "Electrons between the atoms, as in an electride, count as an atom's unless the density has a maximum there."], "caution": "Some of these results are doubtful; see the notes after them.", "structure": {"cell": {"a": 3.312, "c": 11.019}, "sites": [["Zr", "2g", 0, 0, 0.3439], ["Zr", "2h", 0.5, 0.5, 0.1565], ["Pd", "1a", 0, 0, 0], ["Zn", "1d", 0.5, 0.5, 0.5]], "relaxed_in": "r²SCAN", "starting_structure": "a guess, made by putting other elements into another crystal's structure, and relaxing or resizing it with learned potentials"}, "values": {"mean_charges_e": {"Zr": null, "Pd": -1.53, "Zn": -1.17}, "mean_basin_volumes_Å3": {"Zr": 18.4, "Pd": 23.6, "Zn": 21.0}, "electrons_outside_the_atoms_per_formula_unit": null}, "ground_state": {"method": "r²SCAN", "program": "our DFT code", "energy_above_hull_meV_per_atom": 0, "magnetic_order": "none"}, "notes_on_the_results": {"notes": ["The density has maxima away from the nuclei, whose 0.53 electrons per formula unit belong to no atom.", "Some are so faint that a small change of the density could remove them. Zr has +0.81 e with them and about +0.67 without, so its charge is not settled.", "The basins leave out 2% of the cell, where the density is under 0.001 electrons per bohr³ or belongs to no atom."]}, "run_times": {"this_property": ["Our DFT code, r²SCAN single point with Bader charges (6 atoms, 726 k-points): 28 s on 4 vCPUs (AMD EPYC)."]}}